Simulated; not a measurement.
{"property": "local vibrational modes of a defect", "host": "cubic BN", "formula": "BN", "defect": "C on a site of B paired with a vacancy of B", "symbol": "C_B–v_B", "charge": "-1", "space_group_of_the_host": "F-43m", "series": ["Local modes of C on a site of B paired with another defect, in cubic BN", "Local modes of C_B–v_B in cubic BN, by charge", "Local modes of C_B–v_B(-1) across hosts"], "method": "Every value is calculated by DFT, and not measured, in the plane-wave PAW program VASP 6.6.1, and is in the meta-GGA r²SCAN unless it's under another method's name. The cell has 96 sites, on the lattice of r²SCAN in our DFT code, with one mean-value k-point, a cutoff of 500 eV and the PAW files B_GW, C_GW_new and N_GW_new. Its charge has a uniform background, and its forces no correction for that. Each run began with a rough one in PBEsol, from neutral atoms, whose mismatch in charge can set off a BRMIX warning there. The form and spin that it starts from were the lowest at this charge in HSE06, in a search of many sites, shapes and spins in our DFT code, on an earlier build, in which this charge is stable for some Fermi levels. That leaves out states whose carrier spreads into the host's bands. Such a search misses a lower form in about 4% of cases. r²SCAN relaxed that start, and moved the light atom (C#1) by ±0.02 Å along three axes. The other force constants began as the perfect supercell's in r²SCAN, with guessed springs for new bonds. Those that a local mode needs were then calculated, by further moves along it, until at least 95% of it lay along calculated moves. That analysis is by our own code. To compare methods, the screened hybrid HSE06 and the GGAs PBEsol and RPBE were each set to relax the defect in that cell, and to move one light atom there along its stiffest axis. All keep that one lattice. Each method's own would change its values. There is no dispersion term, spin–orbit coupling, temperature or zero-point expansion of the lattice.", "lab_check": "For modes of heavier atoms, r²SCAN passed a check against 45 measured lines in semiconductors, with none in an oxide. It found no mode for one. Its harmonic values of the rest were 2.0% off on average and 9% at worst, and its changes between defects in one host were 8% off, with the right sign in 269 of the 270 that were over 3%. HSE06 was about 2% off, and PBEsol and RPBE 3 to 4% too low. Over both H and heavier atoms, 45 isotope shifts were 4.6% off. Most of the measured lines were read in abstracts, reviews and tables, and no mode in a gap of the host's bands was among them.", "known_error": "In 95 defects in oxides, nitrides and other crystals with wide gaps, a cell of about twice this size changed local modes by 0.5% on average and 2.6% at most, but for one that relaxed otherwise. A 2×2×2 k-mesh changed those of about 120 defects by 0.2% on average and 3% at most. Harder PAW files at 950 eV changed 115 defects' modes by 0.5% on average and 7% at most. Moving every atom changed three defects' by at most 0.2%. A mode near a band's edge can count as local in one cell and not in another, and one can be missed if it's weakly localised, above all in a gap, or if it lies mostly on a displaced neighbour. Under 1,000 cm⁻¹ HSE06's values, which come from its forces, are now and then rough. ", "definitions": "A local mode here lies outside the perfect crystal's phonon bands (over 1% above their top, or in a gap and 2.5% clear of them), and has at least 30% of its kinetic energy on the light atoms and their neighbours. The defect's other atoms may have modes of their own, which are given apart, and only where they were calculated and lie over 2% above the bands. The point group is that of the atoms within about 3 Å of the defect, to 0.05 Å. Modes that it makes degenerate are given as one, at their mean, since the cell's shape and its k-points can split them, and can lower the point group too. Wavenumbers are harmonic unless they're called anharmonic, and are for each element's commonest isotope. Whether a mode shows in infrared absorption or Raman scattering isn't calculated. A light atom's force constants and own wavenumbers are with every other atom held, along its three principal axes, and aren't lines of a spectrum. Its quartiles are those of the wavenumbers among which its kinetic energy along that axis is shared once all atoms move. Inside the host's bands these are rough, since they rest mostly on the perfect crystal's force constants, and are no sharp lines. A small v is a vacancy.", "structure_in_r²SCAN": {"shape": "One C lies on a 4-fold site of B, with 4 N at 1.40 to 1.55 Å. A 4-fold site of B is empty, 2.52 Å from the C.", "point_group": "Cs", "atoms_Å": {"C#1": "0.000 0.000 0.000", "N#2": "-0.879 0.767 -0.768", "N#3": "0.906 0.852 0.887", "N#4": "0.908 -0.889 -0.856", "N#5": "-0.829 -0.928 0.925", "N#6": "-0.912 2.775 -2.780"}, "largest_force_left_eV/Å": 0.004}, "electrons_in_r²SCAN": {"net_spin_μB": 1, "moments_in_the_atoms'_spheres_μB": {"N#6": 0.41}, "least_gap_within_one_spin_at_the_k_point_eV": 0.31, "energies_of_other_net_spins_above_it_unrelaxed_eV": {"3 μB": 4.46}}, "top_of_the_host's_phonon_bands_in_r²SCAN": "1312 cm⁻¹, from the force constants of a perfect cell of 216 sites. Those lack the long-range field of the longest longitudinal optical waves, which may lie higher, or in a gap. Without that field a gap among the optical bands can also close, and a mode in it then isn't listed.", "local_modes": "In r²SCAN none was found about C#1, whose motion is shared among the host's own modes, or only weakly localised.", "light_atoms_in_r²SCAN": [{"atom": "C#1", "neighbours_Å": {"N#2": 1.397, "N#3": 1.528, "N#4": 1.532, "N#5": 1.551}, "principal_axes": [{"axis": "-0.78 0.43 -0.45", "force_constant_eV/Å²": 47.2, "own_wavenumber_cm⁻¹": 1034, "quartiles_cm⁻¹": [700, 1090, 1280]}, {"axis": "-0.01 0.72 0.70", "force_constant_eV/Å²": 37.5, "own_wavenumber_cm⁻¹": 922, "quartiles_cm⁻¹": [710, 900, 1090]}, {"axis": "0.62 0.55 -0.56", "force_constant_eV/Å²": 29.9, "own_wavenumber_cm⁻¹": 823, "quartiles_cm⁻¹": [640, 830, 920]}]}], "own_wavenumber_of_C#1_along_its_stiffest_axis": {"by_method_cm⁻¹": {"r²SCAN": 1034, "HSE06": 1051, "PBEsol": 1020, "RPBE": 1018}, "methods'_range_as_%_of_their_mean": 3.1}, "bonds_by_method_Å": {"C#1–N#2": {"r²SCAN": 1.397, "HSE06": 1.402, "PBEsol": 1.398, "RPBE": 1.4}}, "host_crystal": {"primitive_cell_Å": ["1.8049 -1.8049 0.0000", "-1.8049 0.0000 -1.8049", "1.8049 1.8049 0.0000"], "supercell_matrices": {"96 sites": [[2, -2, 0], [4, 3, 3], [-2, 1, 3]]}}, "run_times": ["r²SCAN relaxation, force constants and local modes, in VASP, in the small cell (95 atoms): 1,517 s on 16 vCPUs (AMD EPYC).", "HSE06 relaxation and displacements, in VASP, in the small cell (95 atoms): 920 s on 32 vCPUs (Intel Xeon).", "PBEsol relaxation and displacements, in VASP, in the small cell (95 atoms): 244 s on 16 vCPUs (Intel Xeon).", "RPBE relaxation and displacements, in VASP, in the small cell (95 atoms): 266 s on 16 vCPUs (Intel Xeon).", "r²SCAN single point at another spin, in VASP, in the small cell (95 atoms): 125 s on 16 vCPUs (Intel Xeon)."]}